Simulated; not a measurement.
{"material": "amorphous Si₁₈Ge₉Te₇₃", "family": "chalcogenide glasses", "design": {"Ge": 9, "As": 0, "Sb": 0, "Si": 18, "Ga": 0, "chalcogens": {"Te": 100}}, "nominal_atomic_percent": {"Si": 18, "Ge": 9, "Te": 73.0}, "method": "One small cell of this glass, which a learned potential quenched from the melt. r²SCAN-D3 in the DFT code relaxed the atoms without spin, in a cell whose volume the potential had set, and HSE06 was run on the result. A gap lies between a cell's highest filled and lowest empty levels at Γ. The gap without tail states leaves about four orbitals per hundred atoms out of each band. The formation energy is from the elements' crystals, with no correction. The quench is many orders of magnitude faster than any real melt's, and the glass has no hydrogen or pores, so a deposited film may be denser or lighter. This composition may crystallise or unmix when it is really melted. In tests r²SCAN-D3 lowered the potential's resting cells by 20 to 75 meV/atom, so the potential's structures are approximate.", "check_against_measurements": "None of these values has been checked against measurements.", "atoms_in_the_cell": {"Ge": 7, "Si": 14, "Te": 57}, "shows_crystalline_order": false, "formation_energy_ev_per_atom": 0.046, "r2scan_gap_ev": 0.784, "r2scan_gap_without_tail_states_ev": 1.111, "hse06_gap_ev": 1.147, "hse06_gap_without_tail_states_ev": 1.504, "relaxation": {"converged": true, "steps": 16, "energy_change_ev": -2.565, "largest_force_left_ev_per_angstrom": 0.053}, "structure_from_the_learned_potential": {"cubic_cell_side_angstrom": 14.155, "positions_angstrom": {"Ge": [[2.423, 13.409, 0.4], [0.85, 9.98, 2.214], [7.95, 13.735, 4.886], [7.437, 5.464, 3.531], [11.479, 9.977, 4.571], [3.057, 1.526, 8.725], [1.019, 10.57, 12.464]], "Si": [[11.5, 7.421, 7.121], [1.941, 12.739, 3.961], [13.285, 6.808, 5.724], [11.333, 3.658, 4.202], [10.146, 1.609, 13.559], [3.998, 4.782, 1.629], [10.186, 0.124, 5.661], [12.464, 13.355, 12.171], [8.16, 7.781, 9.855], [6.015, 0.542, 8.005], [6.22, 8.019, 2.046], [10.801, 2.608, 11.587], [8.067, 11.334, 2.806], [10.448, 7.173, 10.18]], "Te": [[7.249, 6.384, 7.928], [8.227, 13.766, 8.693], [11.764, 4.596, 1.894], [7.871, 10.168, 9.077], [7.675, 11.335, 11.577], [6.932, 7.41, 12.017], [11.401, 12.28, 6.49], [10.347, 10.55, 2.195], [2.774, 10.563, 0.278], [13.261, 4.271, 5.74], [1.386, 4.855, 9.19], [10.797, 5.343, 8.465], [13.027, 9.725, 13.647], [8.722, 3.674, 10.586], [12.606, 4.298, 12.018], [5.927, 7.439, 4.47], [6.911, 3.005, 12.652], [7.965, 13.808, 2.301], [1.108, 2.375, 2.888], [3.656, 3.279, 13.735], [2.697, 10.317, 4.378], [4.524, 13.951, 12.877], [4.079, 13.252, 8.709], [4.644, 7.017, 8.596], [7.368, 11.21, 5.23], [9.432, 3.438, 0.957], [12.002, 8.879, 9.12], [10.965, 6.498, 12.549], [1.259, 7.46, 6.899], [1.123, 2.226, 0.124], [4.909, 11.443, 11.829], [8.382, 6.859, 1.523], [5.36, 2.734, 9.093], [4.905, 5.774, 11.069], [5.861, 3.52, 2.757], [6.267, 10.416, 1.303], [9.657, 8.391, 5.748], [11.687, 0.67, 10.252], [9.146, 4.395, 5.235], [5.939, 1.083, 5.551], [3.786, 13.877, 2.742], [8.019, 0.439, 12.889], [1.407, 2.397, 10.545], [2.025, 9.075, 10.566], [0.756, 10.184, 6.438], [12.985, 7.816, 3.458], [11.997, 0.189, 0.305], [14.03, 12.485, 2.546], [1.992, 4.988, 3.142], [0.763, 13.056, 11.62], [11.206, 11.158, 12.103], [11.638, 1.14, 3.866], [9.623, 1.773, 7.513], [4.265, 7.13, 0.701], [1.001, 6.624, 11.312], [1.067, 13.651, 6.158], [2.141, 2.027, 6.324]]}}, "structure_relaxed_by_dft": {"cubic_cell_side_angstrom": 14.155, "positions_angstrom": {"Ge": [[2.213, 13.287, 0.472], [0.894, 9.773, 2.356], [7.957, 13.829, 4.883], [7.397, 5.528, 3.513], [10.817, 10.118, 4.763], [3.271, 1.624, 8.731], [1.025, 10.322, 12.566]], "Si": [[11.463, 7.586, 7.332], [1.841, 12.725, 4.083], [13.11, 6.981, 5.797], [11.1, 3.708, 4.112], [10.291, 1.407, 13.717], [3.969, 4.984, 1.451], [10.239, 0.072, 5.635], [12.574, 13.323, 12.302], [8.241, 7.979, 9.697], [6.18, 0.703, 8.104], [6.389, 8.093, 1.998], [10.739, 2.417, 11.684], [7.902, 11.578, 2.709], [10.467, 7.374, 10.196]], "Te": [[7.569, 6.104, 8.124], [8.378, 13.854, 8.81], [11.539, 4.486, 1.766], [7.981, 10.129, 8.42], [7.195, 11.578, 10.692], [6.83, 8.146, 11.791], [11.408, 12.098, 6.427], [10.274, 10.81, 2.324], [2.78, 10.506, 0.356], [13.093, 4.465, 5.503], [1.057, 4.695, 9.343], [10.975, 5.464, 8.608], [12.955, 9.541, 13.696], [8.626, 3.272, 10.716], [12.28, 4.405, 12.21], [5.838, 7.483, 4.411], [6.898, 1.517, 12.229], [7.827, 14.047, 2.285], [1.881, 2.541, 2.784], [3.676, 3.638, 13.467], [2.799, 10.318, 4.442], [4.225, 13.926, 12.796], [4.228, 13.372, 8.716], [4.903, 6.866, 8.431], [7.201, 11.336, 5.095], [9.212, 3.266, 0.902], [12.058, 9.129, 9.235], [10.401, 6.414, 12.513], [1.305, 7.156, 6.739], [1.336, 2.317, 0.056], [4.634, 11.277, 11.983], [8.648, 7.012, 1.766], [5.466, 2.976, 8.984], [5.013, 6.169, 11.078], [5.771, 3.686, 2.626], [6.337, 10.456, 1.113], [9.372, 8.292, 6.026], [11.95, 0.638, 10.344], [8.826, 4.052, 5.172], [6.134, 1.282, 5.679], [3.651, 13.79, 2.77], [8.691, 13.712, 13.042], [1.582, 2.218, 10.632], [2.254, 8.83, 10.798], [1.523, 9.858, 6.921], [12.702, 8.453, 3.817], [12.417, 0.347, 0.398], [13.955, 12.212, 2.758], [1.831, 5.356, 2.729], [0.712, 12.688, 11.481], [11.12, 11.203, 12.421], [11.689, 1.238, 3.928], [9.972, 1.704, 7.497], [4.641, 7.16, 0.407], [0.592, 6.563, 11.28], [0.872, 13.857, 6.163], [2.132, 2.114, 6.371]]}}, "run_times": ["a learned potential's quench at 0.5 K/ps in LAMMPS, 4 melts to a run, 4 runs (400 atoms): 4,329 to 4,925 s each on 4 vCPUs (AMD EPYC).", "a learned potential's quench of 6 small cells in LAMMPS (78 atoms): 200 s on 4 vCPUs (AMD EPYC).", "r²SCAN-D3 relaxation, 6 runs (78 to 81 atoms): 97 to 627 s each on 16 vCPUs (AMD EPYC, Intel Xeon).", "r²SCAN-D3 single point, 6 runs (78 to 81 atoms): 10 to 36 s each on 16 vCPUs (AMD EPYC).", "HSE06 single point, 6 runs (78 to 81 atoms): 26 to 81 s each on 16 vCPUs (AMD EPYC)."]}